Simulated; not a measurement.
{"material": "Pm-3n V₃Sb(111) on P-3m1 Nd₂O₂S(0001)", "family": "metals on semiconductors and insulators", "design": {"substrate": "Nd2O2S", "film": "V3Sb", "fit": 1}, "method": "One abrupt interface between two stoichiometric slabs in vacuum, at 0 K, with the film strained to the substrate. Indices are on the axes of each space group's standard setting. Each crystal was relaxed beforehand in r²SCAN+rVV10 in VASP. The learned potential PET-MAD ranked its faces and endings, and with D3 chose the arrangement, and but for magnetic metals and some other magnets set the film's thinning and inner displacements and each slab's far face, which DFT holds as they are. r²SCAN+rVV10 in our DFT code (PAW, 480 eV, dipole correction) relaxed up to 6 Å on each side of the interface, and the same atoms of each slab alone, for up to three pairs of endings. The values are those of the pair with the highest work of separation less the cost of its two cuts, which is the potential's less what the bare slabs gain in DFT. Band edges are those of the unstrained bulk crystals in HSE06, plus any spin–orbit shift from r²SCAN in VASP, lined up by the atoms' potentials in each slab's middle, and followed to the interface along any field there.", "check_against_measurements": {"summary": "The barriers were compared with published measurements on 249 pairs, whatever face was measured and with a pair's two barriers related by its measured gap, and were 0.45 eV off for electrons and 0.53 for holes (root mean square), with the largest misses on wide gaps. Their differences between two substrates under one metal beat predicting none, though for electrons only narrowly without the gaps of over 5 eV, but those between two metals on one substrate didn't: they were 0.44 eV off against 0.38, though 70% of those measured at 0.2 eV or more had the right sign. The works were compared with those of 62 pairs, mostly from liquid drops on ceramics or glass and then raised by 28% (the median by which the solid metals' calculated surface energies exceed their liquids' measured surface tensions), and were 0.76 J/m² too high on average, most of all on nitrides, SiC and diamond, and their differences were worse than predicting none (1.04 against 0.54 J/m²). The dipole is unchecked. Where two metals' barriers were calculated to differ by 0.65 eV or more, the measured difference was typically a third of that, so a ranking of metals is the calculation's, and may not hold in real contacts. The 25 electron barriers that were calculated at 0.6 eV or less, with 1.5 eV or more for holes, were 0.5 eV too low on average. About a fifth of the library was added after this comparison: most of its magnets, ordered alloys and semimetals, every crystal of over 24 atoms, and those with Pr, Nd or a noble gas. Eleven electron barriers with those metals, seven of them Cr's, were then 0.77 eV off, or 0.43 without Cr on BN, which was 2.2 eV too low. Three more were stopped unfinished.", "properties": {"electron barrier": {"bar": "missed, with an error in a change of substrate of 0.63 eV, against a bar of 0.40 and 1.31 for predicting no change", "least_change_taken_as_resolved": "0.65 eV"}, "hole barrier": {"bar": "missed, with an error in a change of substrate of 0.80 eV, against a bar of 0.40 and 1.71 for predicting no change", "least_change_taken_as_resolved": "0.8 eV"}}, "failed": {"a barrier's change between two metals on one substrate": "an error of 0.44 eV, against a bar of 0.40 and 0.38 for predicting no change", "work of separation": "an error in a change of 1.04 J/m², against a bar of 0.45 and 0.54 for predicting no change"}}, "known_limit": "Against measurements of liquid metals on crystals with a gap, this method's works of separation did worse than predicting no change. They are those of ideal, clean faces, and can be many times the measured ones, above all on diamond, SiC and nitrides.", "warnings": ["The 4f electrons of Nd are held in the core, as for a trivalent atom, by pslibrary's PAW files with an added f projector that was set by agreement with VASP.", "In real Nd₂O₂S, 4f levels can lie inside this gap, which may then be narrower by half an eV or more, and neither code has them.", "Nothing tests how far the two crystals would react in time, or whether this interface could be grown. Other faces, endings or oxygen contents can give very different values."], "caution": "Some of these results are doubtful; see the notes after them.", "substrate": {"formula": "Nd2O2S", "space_group": "P-3m1", "lattice_lengths_A": [3.958, 3.958, 6.808], "face": "(0001)", "cells_in_the_ending": 1, "outer_planes_before_relaxing": "O, Nd at 0.6 Å, S at 2.5 Å", "on_the_relaxed_bare_face": "each element's outermost atom lies at a depth of 0.0 Å for O, 0.6 Å for Nd and 2.5 Å for S", "hse06_gap_eV": 3.89, "r2scan_rvv10_gap_without_spin_orbit_coupling_eV": 3.18, "spin_orbit_coupling_included": true, "bare_ionisation_energy_eV": 5.62, "bare_electron_affinity_eV": 1.73}, "film": {"formula": "V3Sb", "space_group": "Pm-3n", "lattice_lengths_A": [4.899, 4.899, 4.899], "face": "(111)", "cells_in_the_ending": 1, "outer_planes_before_relaxing": "V₃, Sb at 0.7 Å, V₃ at 1.4 Å, Sb at 2.1 Å", "on_the_relaxed_bare_face": "each element's outermost atom lies at a depth of 0.0 Å for V and 0.4 Å for Sb", "note": "The lattice lengths are the unstrained crystal's, and the bare levels the strained film's.", "bare_work_function_eV": 3.94}, "fit": "1 cell of V₃Sb(111) on 3 of Nd₂O₂S(0001), with [10-1] along [1-100], in 40.7 Å² and 81 atoms; the film is strained by −1.1% and −1.1% in the plane and +1.0% along its normal", "values": {"electron_barrier_eV": 0.92, "hole_barrier_eV": 2.97, "work_of_separation_J_per_m2": 2.74, "shortest_distance_across_A": 1.91, "interface_dipole_eV": 1.29}, "standard_errors": {}, "definitions": {"electron_barrier_eV": "The substrate's conduction edge less the Fermi level.", "hole_barrier_eV": "The Fermi level less the substrate's valence edge.", "work_of_separation_J_per_m2": "The energy to part the interface into two relaxed slabs, with the film still strained.", "shortest_distance_across_A": "The shortest distance between an atom of the substrate and one of the film.", "interface_dipole_eV": "How far joining raises the film's levels against the substrate's, from where a common vacuum level puts them."}, "search": ["the learned potential PET-MAD, with D3's dispersion, relaxed 32 placings of 2 pairs of endings, and has a work of separation of 2.81 J/m² for this one", "Nd₂O₂S ends, before relaxing and in one cell of its face, in O, Nd at 0.6 Å, S at 2.5 Å", "V₃Sb ends, before relaxing and in one cell of its face, in V₃, Sb at 0.7 Å, V₃ at 1.4 Å, Sb at 2.1 Å", "the potential has no spin, and was given La in place of Nd"], "other_endings": ["in the same DFT with V₃Sb ending in Sb, V₃ at 0.7 Å, Sb at 1.4 Å, V₃ at 2.1 Å, which ranks 0.73 J/m² behind: electron barrier 1.12 eV, hole barrier 2.77 eV, dipole +1.56 eV and work of separation 2.03 J/m², with a bare work function of 4.41 eV for V₃Sb and V–O nearest across (its joined cell's furthest atom, of V, moved 0.38 Å; less sure, for a field in a slab)"], "bonding": "shortest distance across 1.91 Å (V–O, the film's atom first); contacts within 1.17 times their covalent radii and 0.7 Å of both atoms' shortest: V–O 7.4 per nm² at 1.91 Å, Sb–Nd 2.5 per nm² at 3.16 Å, V–Nd 7.4 per nm² at 3.77 Å", "structure": {"cell_A": [[0.0, 6.855, 0.0], [-5.936, -3.427, 0.0], [0.0, 0.0, 46.08]], "symbols": "O Nd S Nd O O Nd S Nd O O Nd S Nd O O Nd S Nd O O Nd S Nd O O Nd S Nd O O Nd S Nd O O Nd S Nd O O Nd S Nd O Sb V V V Sb V V V Sb V V V Sb V V V Sb V V V Sb V V V Sb V V V Sb V V V Sb V V V", "substrate_atoms": 45, "positions_from_the_learned_potential_A": [[-3.96, 2.28, 6.53], [-1.98, 1.14, 7.12], [-3.96, 0.0, 9.12], [-3.96, 2.28, 11.1], [-1.98, 1.14, 11.77], [-3.96, 2.28, 13.53], [-1.98, 1.14, 14.14], [-3.96, -0.0, 16.05], [-3.96, 2.28, 17.96], [-1.98, 1.14, 18.58], [-3.96, 2.28, 20.34], [-1.98, 1.14, 20.97], [-3.85, 0.03, 23.0], [-3.96, 2.28, 24.95], [-1.9, 1.22, 25.63], [-0.0, 2.28, 6.53], [-3.96, -2.29, 7.12], [-0.0, 0.0, 9.12], [-0.01, 2.28, 11.1], [-3.96, -2.28, 11.77], [-0.0, 2.28, 13.53], [-3.96, -2.28, 14.14], [0.0, 0.0, 16.05], [-0.0, 2.28, 17.96], [-3.96, -2.28, 18.58], [-0.0, 2.28, 20.34], [-3.96, -2.28, 20.97], [-0.03, 6.74, 23.01], [-0.0, 2.28, 24.56], [-4.07, -2.26, 25.63], [-1.98, 5.71, 6.53], [-0.01, 4.57, 7.12], [-1.98, 3.43, 9.12], [-1.99, -1.15, 11.1], [-0.0, 4.57, 11.77], [-1.98, 5.71, 13.53], [-0.0, 4.57, 14.14], [-1.98, 3.43, 16.05], [-1.98, 5.71, 17.96], [-0.0, 4.57, 18.58], [-1.98, 5.71, 20.34], [-0.0, 4.57, 20.97], [-2.06, 3.51, 23.01], [-1.98, 5.71, 25.28], [-5.9, 1.03, 25.63], [-1.97, -1.13, 39.55], [-5.3, 1.5, 38.64], [-3.95, 3.85, 38.63], [-2.59, 1.5, 38.63], [-5.93, -1.14, 38.17], [-0.44, 6.5, 37.37], [-2.06, 3.99, 37.37], [-3.42, -0.21, 37.37], [-3.95, 2.29, 36.48], [-1.45, 1.45, 35.94], [-5.93, 0.53, 35.93], [-4.48, -1.98, 35.94], [-1.97, 5.71, 35.22], [-2.45, 3.14, 34.47], [-3.96, 0.55, 34.47], [-5.45, 3.15, 34.47], [-5.93, -1.14, 33.79], [-3.44, 4.86, 33.08], [-1.97, 0.56, 33.08], [-0.5, 4.86, 33.08], [-3.95, 2.28, 32.36], [-4.45, -0.28, 31.67], [-5.93, -2.86, 31.67], [-1.48, 3.14, 31.67], [-1.97, 5.71, 30.95], [-5.44, 1.44, 30.24], [-3.94, 4.0, 30.24], [-2.48, 1.41, 30.24], [-5.93, -1.14, 29.61], [-0.6, -0.24, 28.76], [-1.88, 4.07, 28.75], [-3.44, -0.4, 28.76], [-3.95, 2.28, 28.16], [-1.39, 1.61, 27.4], [-5.82, 0.39, 27.4], [-4.67, -2.01, 27.4]], "relaxed_positions_A": [[-3.96, 2.28, 6.53], [-1.98, 1.14, 7.12], [-3.96, 0.0, 9.12], [-3.96, 2.28, 11.1], [-1.98, 1.14, 11.77], [-3.96, 2.28, 13.53], [-1.98, 1.14, 14.14], [-3.96, 0.0, 16.05], [-3.96, 2.28, 17.96], [-1.98, 1.14, 18.58], [-3.96, 2.28, 20.34], [-1.98, 1.14, 20.95], [-3.87, 0.03, 22.88], [-3.96, 2.28, 24.78], [-1.91, 1.22, 25.4], [-0.0, 2.28, 6.53], [-3.96, -2.29, 7.12], [-0.0, 0.0, 9.12], [-0.01, 2.28, 11.1], [-3.96, -2.28, 11.77], [0.0, 2.28, 13.53], [-3.96, -2.28, 14.14], [0.0, 0.0, 16.05], [0.0, 2.28, 17.96], [-3.96, -2.28, 18.58], [0.0, 2.28, 20.34], [-3.96, -2.29, 20.95], [-0.02, 6.76, 22.88], [0.0, 2.28, 24.44], [-4.06, -2.27, 25.4], [-1.98, 5.71, 6.53], [-0.01, 4.57, 7.12], [-1.98, 3.43, 9.12], [-1.99, -1.15, 11.1], [0.0, 4.57, 11.77], [-1.98, 5.71, 13.53], [0.0, 4.57, 14.14], [-1.98, 3.43, 16.05], [-1.98, 5.71, 17.96], [0.0, 4.57, 18.58], [-1.98, 5.71, 20.34], [-0.0, 4.57, 20.95], [-2.05, 3.49, 22.88], [-1.98, 5.71, 25.19], [-5.9, 1.05, 25.4], [-1.97, -1.13, 39.36], [-5.31, 1.5, 38.44], [-3.95, 3.86, 38.44], [-2.59, 1.51, 38.44], [-5.93, -1.14, 37.97], [-0.44, 6.5, 37.17], [-2.06, 4.0, 37.18], [-3.42, -0.21, 37.17], [-3.95, 2.29, 36.28], [-1.45, 1.45, 35.74], [-5.93, 0.54, 35.74], [-4.48, -1.98, 35.74], [-1.98, 5.71, 35.02], [-2.45, 3.15, 34.27], [-3.96, 0.56, 34.27], [-5.45, 3.16, 34.27], [-5.93, -1.14, 33.59], [-3.45, 4.86, 32.88], [-1.98, 0.56, 32.88], [-0.5, 4.86, 32.88], [-3.95, 2.29, 32.15], [-4.44, -0.27, 31.47], [-5.93, -2.86, 31.47], [-1.49, 3.14, 31.47], [-1.98, 5.71, 30.75], [-5.45, 1.43, 30.01], [-3.94, 4.01, 30.0], [-2.47, 1.41, 30.01], [-5.93, -1.14, 29.42], [-0.6, -0.23, 28.57], [-1.87, 4.06, 28.58], [-3.46, -0.4, 28.58], [-3.95, 2.29, 27.94], [-1.38, 1.64, 27.2], [-5.8, 0.38, 27.2], [-4.68, -2.02, 27.19]], "largest_force_eV_per_A": 0.058}, "notes_on_the_results": {"warnings": ["The slab of Nd₂O₂S carries a field, by which its levels are put 0.13 eV higher at the interface than in its middle. The values are less sure for that."]}, "run_times": ["structure search with the learned potential PET-MAD and D3 (81 atoms): 195 s on 16 vCPUs (AMD EPYC).", "r²SCAN+rVV10 potentials and edges of a bulk crystal in our DFT code (5 atoms): 6 s on 16 vCPUs (AMD EPYC).", "HSE06 band edges of a bulk crystal in our DFT code (5 atoms): 36 s on 16 vCPUs (AMD EPYC).", "r²SCAN+rVV10 relaxation of a slab in our DFT code, 5 runs (36 to 81 atoms): 76 to 1,181 s each on 16 vCPUs (AMD EPYC, Intel Xeon).", "r²SCAN+rVV10 single point of a slab in our DFT code, 5 runs (36 to 81 atoms): 45 to 192 s each on 16 vCPUs (AMD EPYC, Intel Xeon)."]}